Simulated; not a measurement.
{"property": "cleavage with guests", "host": "Mo", "host_structure": "bcc", "plane": "(1 0 0)", "guest": "Cd on Mo sites", "coverage": "2.52 per nm², which is 1 in 4 of the plane's own cells", "series": ["The cleavage of bcc Mo on (1 0 0), with guests on Mo sites, 1 in 4 cells", "The cleavage of bcc Mo on (1 0 0), with Cd on Mo sites"], "definition": "The guests lie in an ordered sheet at the cut. The work of separation is the energy to part the crystal at a cut, per unit area, and so is the sum of the two new faces' energies. The rigid one moves the two sides apart with no atom relaxed, and the traction is its slope with the opening. The relaxed work's change for each guest is the guest's energy on the new face less that in the crystal, which is the segregation energy in Rice and Wang's theory of embrittlement. A negative one weakens the crystal. The number of guests is fixed, as in a fast fracture, and every cell is neutral. The relaxed work takes them from their lowest form in the crystal to their lowest on a face, and the rigid one parts the crystal as it has relaxed around them. The rigid values are those of one cut. The cut one layer further along, or one that leaves the guests on the other half, can be weaker. Other defects of the same atoms in the crystal, such as an interstitial guest beside a vacancy, weren't searched, and may be lower. The z axis is the plane's normal, so a slab's upper face is (1 0 0).", "method": "r²SCAN in VASP 6.6.1 (a patched build), on 40 sites that are 15.8 Å thick, in a cell of 6.30 × 6.30 Å, with about 12.5 Å of vacuum once they're apart. The learned potential PET-MAD ranked the plane's cuts, of which r²SCAN's lowest was taken, and searched the clean faces for a reconstruction in this cell. It then relaxed the guest from the faces' outermost Mo sites, and from each sort of Mo site in the crystal, in 22 relaxations. r²SCAN relaxed the lowest forms, and every value and structure here is DFT's. In the crystal the plane's lattice and the cell's lean were held, and its height relaxed on the coarser mesh, so the traction at no opening isn't quite zero. The guest was given no moment of its own in its relaxations. In the guest's relaxations, the host's own atoms were given moments only on a face whose clean form has some. Proposed forms in which a layer peels off, or a whole dense plane of a clean face slides onto other sites, were left out, since in a metastable crystal they begin another phase. The slab's middle, with 8 of its atoms, was held as in the crystal. The rest was relaxed on 18 k-points, and the energy is on 49 k-points, with Methfessel–Paxton smearing of 0.16 eV and, where its faces differ, a dipole correction. A relaxation had that only if the slab has a gap and its two vacuum levels differ by over 1 eV. The closed cell has the same points in the plane, and its cut was opened by lengthening its third vector, with fewer points along that as it opens, which can move the curve's tail by up to 3% of the work. All values are from plane waves to 600 eV and the PAW datasets Mo_sv_GW and Cd_GW. Stresses were corrected for the basis's Pulay stress. Moments, parallel on each face, were tried on any d elements among the atoms that lose bonds. A magnetic state is given if it's over 4 meV lower, so where moments are just setting in, a traction can be too high by a few per cent of the peak. PBEsol, RPBE and r²SCAN+rVV10 repeated the key energies, and the traction at r²SCAN's peak, as single points on its structures, strained to their own lattices, but for r²SCAN+rVV10, which is on r²SCAN's. The other functionals had the starting moments of r²SCAN's magnetic states, and tried no others. Bader's charges are from critic2. Neighbours are listed out to 3.33 Å, or to 1.22 times the nearest one's distance if that is more, and gaps are those on the k-mesh. There is no spin–orbit coupling, zero-point motion or temperature.", "known_errors": "On the cases calculated so far, the main method missed its check against published measurements, most of them taken from abstracts or at second hand: against solutes' measured enthalpies of segregation to elements' surfaces, the sign was right in 63 of 69. The size was off by 85% (0.33 eV) at the median of 30, and typically 1.7 times the measured one, and the order was right in 87% of the pairs whose measurements differ by over 30%. In a few tests, a finer k-mesh, a thicker slab or single points in a second code, our DFT code, moved a guest's change in the relaxed work by about 0.01 eV, or under 1% of its cell's work. A harder search of 9 random cases moved none by over 0.01 eV. Those forms are included, but a face, or a guest on a site, may have a lower one too. The changes in the rigid work and the traction depend far more on the guest's form, and on how it lies to the cut: with N in AlN, two equally low forms give the first as 0.0 and −1.0 eV. ", "doubts": ["Some of these results are doubtful; see the notes after them."], "change_in_the_relaxed_work_eV_per_guest": {"r2SCAN": -3.05, "PBEsol": -3.1, "RPBE": -3.09, "r2SCAN+rVV10": -3.07}, "agreement_on_that_change": "The methods agree on the sign. They span 0.05 eV, or 2% of their mean size.", "change_in_the_relaxed_work_percent": {"r2SCAN": -18.1, "PBEsol": -17.9, "RPBE": -20.6, "r2SCAN+rVV10": -16.5}, "change_in_the_rigid_work_eV_per_guest": {"r2SCAN": -2.99, "PBEsol": -2.81, "RPBE": -2.81, "r2SCAN+rVV10": -3.02}, "change_in_the_peak_traction_percent": {"r2SCAN": -14.1, "PBEsol": -13.2, "RPBE": -15.1, "r2SCAN+rVV10": -13.6}, "agreement_on_the_traction's_change": "The methods agree on the sign. They span 1.9 percentage points, or 14% of their mean size.", "relaxed_work_of_separation_J_per_m2": {"with_guests": {"r2SCAN": 5.57, "PBEsol": 5.81, "RPBE": 4.73, "r2SCAN+rVV10": 6.25}, "clean": {"r2SCAN": 6.81, "PBEsol": 7.08, "RPBE": 5.96, "r2SCAN+rVV10": 7.48}}, "peak_traction_GPa": {"with_guests": {"r2SCAN": 36.8, "PBEsol": 36.6, "RPBE": 31.5, "r2SCAN+rVV10": 38.5}, "clean": {"r2SCAN": 42.9, "PBEsol": 42.2, "RPBE": 37.1, "r2SCAN+rVV10": 44.6}}, "cut": {"bonds_broken_in_the_cell": "16 Mo–Mo of 2.73 Å, 8 Mo–Mo of 3.15 Å", "outermost_atoms": "4 Mo on both faces", "gap_between_its_atomic_planes_ang": 1.58}, "perfect_crystal_r2SCAN": {"space_group": "Im-3m (229)", "conventional_cell_to_which_the_indices_refer": {"a_ang": 3.151}, "atoms": [{"element": "Mo", "neighbours_ang": "8 Mo at 2.729, 6 Mo at 3.151", "bader_charge_e": 0.0}]}, "guest_in_the_crystal_r2SCAN": {"distance_from_the_cut's_middle_ang": 0.81, "neighbours_ang": "8 Mo at 2.800, 2 Mo at 3.131, 4 Mo at 3.151", "bader_charge_e": -0.26, "expansion_along_the_normal_ang": 0.05, "starts_on_the_coarser_mesh": [{"start": "one of the search's", "ended": "as the one given"}], "structure": {"cell_ang": [[6.303, 0.0, 0.0], [0.0, 6.303, 0.0], [0.0, 0.0, 15.802]], "atoms_ang": ["Mo 1.538 -1.538 0.832", "Mo 3.151 -3.151 2.341", "Mo 4.726 -4.726 3.963", "Mo 6.303 -6.303 5.533", "Mo 7.878 -7.878 7.111", "Mo 9.454 -9.454 8.699", "Mo 11.029 -11.029 10.259", "Mo 12.606 -12.606 11.821", "Mo 14.143 -14.143 13.390", "Mo 1.538 1.538 0.832", "Mo 3.151 0.000 2.393", "Mo 4.726 -1.577 3.963", "Mo 6.303 -3.151 5.540", "Mo 7.878 -4.727 7.111", "Mo 9.454 -6.303 8.682", "Mo 11.029 -7.879 10.259", "Mo 12.606 -9.454 11.829", "Mo 14.143 -11.068 13.390", "Mo 15.757 -12.606 15.012", "Mo 4.765 -1.538 0.832", "Mo 6.303 -3.151 2.393", "Mo 7.879 -4.726 3.963", "Mo 9.454 -6.303 5.540", "Mo 11.030 -7.878 7.111", "Mo 12.606 -9.454 8.682", "Mo 14.182 -11.029 10.259", "Mo 15.757 -12.606 11.829", "Mo 17.370 -14.143 13.390", "Mo 18.908 -15.757 15.012", "Mo 4.765 1.538 0.832", "Mo 6.303 0.000 2.401", "Mo 7.879 -1.577 3.963", "Mo 9.454 -3.151 5.523", "Mo 11.030 -4.727 7.111", "Mo 12.606 -6.303 8.689", "Mo 14.182 -7.879 10.259", "Mo 15.757 -9.454 11.881", "Mo 17.370 -11.068 13.390", "Mo 18.908 -12.606 15.012", "Cd 15.757 -15.757 15.012"]}}, "guest_on_a_face_r2SCAN": {"face": "upper", "height_over_the_host's_outermost_atom_ang": 0.55, "neighbours_ang": "4 Mo at 2.940, 4 Mo at 3.199, 1 Mo at 3.484", "bader_charge_e": -0.16, "work_function_eV": {"upper_face": 3.9, "lower_face": 3.98}, "starts_on_the_coarser_mesh": [{"start": "one of the search's", "ended": "as the one given"}], "structure": {"cell_ang": [[6.303, 0.0, 0.0], [0.0, 6.303, 0.0], [0.0, 0.0, 26.7]], "atoms_ang": ["Mo 1.745 -1.404 6.364", "Mo 3.138 -3.165 7.797", "Mo 4.729 -4.726 9.406", "Mo 6.300 -6.307 10.971", "Mo 7.879 -7.879 12.553", "Mo 9.454 -9.454 14.128", "Mo 11.029 -11.029 15.723", "Mo 12.606 -12.606 17.246", "Mo 14.169 -14.165 18.892", "Mo 1.402 1.401 6.363", "Mo 3.159 0.007 7.798", "Mo 4.724 -1.579 9.407", "Mo 6.302 -3.153 10.964", "Mo 7.879 -4.727 12.553", "Mo 9.454 -6.303 14.128", "Mo 11.029 -7.880 15.723", "Mo 12.608 -9.453 17.248", "Mo 14.168 -11.044 18.896", "Mo 15.763 -12.600 20.239", "Mo 4.553 -1.751 6.367", "Mo 6.311 -3.144 7.798", "Mo 7.875 -4.731 9.406", "Mo 9.453 -6.304 10.964", "Mo 11.030 -7.879 12.553", "Mo 12.606 -9.454 14.128", "Mo 14.186 -11.026 15.724", "Mo 15.759 -12.604 17.248", "Mo 17.347 -14.167 18.893", "Mo 18.914 -15.752 20.239", "Mo 4.899 1.744 6.364", "Mo 6.294 -0.009 7.801", "Mo 7.880 -1.574 9.406", "Mo 9.452 -3.154 10.959", "Mo 11.030 -4.727 12.553", "Mo 12.606 -6.303 14.128", "Mo 14.182 -7.880 15.723", "Mo 15.759 -9.453 17.304", "Mo 17.350 -11.042 18.892", "Mo 18.905 -12.610 20.218", "Cd 15.760 -15.755 20.788"]}}, "clean_slab_r2SCAN": {"work_function_eV": 3.97, "largest_move_from_the_crystal's_sites_ang": 0.27, "gain_over_the_plane's_own_cell_by_reconstructing_J_per_m2": 0.15}, "rigid_opening_with_guests_r2SCAN": {"columns": ["opening_ang", "energy_J_per_m2", "traction_GPa", "largest_moment_muB"], "rows": ["0 | 0.0 | 0.11 | –", "0.25 | 0.367 | 25.9 | –", "0.45 | 0.99 | 34.8 | –", "0.65 | 1.715 | 36.8 | –", "0.9 | 2.609 | 34.0 | –", "1.4 | 4.058 | 23.9 | –", "2.2 | 5.362 | 10.7 | 0.98", "apart | 6.368 | – | 1.06"]}, "rigid_opening_clean_r2SCAN": {"columns": ["opening_ang", "energy_J_per_m2", "traction_GPa", "largest_moment_muB"], "rows": ["0 | 0.0 | -0.46 | –", "0.25 | 0.418 | 31.0 | –", "0.45 | 1.153 | 40.9 | –", "0.65 | 2.0 | 42.9 | –", "0.9 | 3.052 | 40.6 | –", "1.4 | 4.792 | 29.3 | –", "2.2 | 6.391 | 12.4 | 0.62", "apart | 7.573 | – | 0.74"]}, "notes_on_the_results": {"doubts": ["From either of two starts, a single point for PBEsol's value kept under half the moments of the state that it repeats, so it may be another magnetic state's.", "From either of two starts, a single point for RPBE's value kept under half the moments of the state that it repeats, so it may be another magnetic state's.", "r²SCAN gave the host's atoms at the faces moments of up to 1.06 μB, though the crystal isn't a magnet. It tends to overstate metals' magnetism."]}, "run_times": ["r²SCAN relaxation of the crystal, in VASP (1 atoms): 178 s on 16 vCPUs (AMD EPYC).", "a search of cuts and their faces on the learned potential PET-MAD (10 atoms): 68 s on 16 vCPUs (Intel Xeon).", "r²SCAN relaxation of a slab, in VASP (10 atoms): 504 s on 16 vCPUs (AMD EPYC).", "r²SCAN trial of moments, in VASP (10 atoms): 2,384 s on 16 vCPUs (AMD EPYC).", "r²SCAN relaxation of a slab, from a shake, in VASP (10 atoms): 1,091 s on 16 vCPUs (AMD EPYC).", "a search of faces in a wider cell on the learned potential PET-MAD (40 atoms): 252 s on 16 vCPUs (Intel Xeon).", "r²SCAN relaxation of a slab, in VASP, 3 runs (40 atoms): 1,081 to 5,002 s each on 32 vCPUs (AMD EPYC).", "r²SCAN trial of moments, in VASP (40 atoms): 6,161 s on 32 vCPUs (AMD EPYC).", "r²SCAN relaxation of a slab, from a shake, in VASP (40 atoms): 6,433 s on 32 vCPUs (AMD EPYC).", "a search of a guest's sites on the learned potential PET-MAD (40 atoms): 100 s on 16 vCPUs (AMD EPYC).", "r²SCAN single point of the closed cell, in VASP, 3 runs (40 atoms): 1,000 to 1,833 s each on 32 vCPUs (AMD EPYC).", "r²SCAN single point of a slab, in VASP, 4 runs (40 atoms): 3,921 to 7,691 s each on 32 vCPUs (AMD EPYC, Intel Xeon).", "r²SCAN single point of a partly opened cut, in VASP, 12 runs (40 atoms): 1,198 to 7,404 s each on 32 vCPUs (AMD EPYC, Intel Xeon).", "PBEsol relaxation of the crystal, in VASP (1 atoms): 78 s on 16 vCPUs (AMD EPYC).", "PBEsol single point of the closed cell, in VASP, 2 runs (40 atoms): 855 to 903 s each on 32 vCPUs (AMD EPYC, Intel Xeon).", "PBEsol single point of a slab, in VASP, 6 runs (40 atoms): 1,980 to 3,926 s each on 32 vCPUs (AMD EPYC).", "PBEsol single point of a partly opened cut, in VASP, 2 runs (40 atoms): 907 to 1,096 s each on 32 vCPUs (AMD EPYC, Intel Xeon).", "RPBE relaxation of the crystal, in VASP (1 atoms): 36 s on 16 vCPUs (AMD EPYC).", "RPBE single point of the closed cell, in VASP, 2 runs (40 atoms): 942 to 1,020 s each on 32 vCPUs (AMD EPYC, Intel Xeon).", "RPBE single point of a slab, in VASP, 6 runs (40 atoms): 1,734 to 5,102 s each on 32 vCPUs (AMD EPYC, Intel Xeon).", "RPBE single point of a partly opened cut, in VASP, 2 runs (40 atoms): 847 to 1,064 s each on 32 vCPUs (AMD EPYC, Intel Xeon).", "r²SCAN+rVV10 single point of the closed cell, in VASP, 2 runs (40 atoms): 1,008 to 1,224 s each on 32 vCPUs (AMD EPYC).", "r²SCAN+rVV10 single point of a slab, in VASP, 4 runs (40 atoms): 1,966 to 5,046 s each on 32 vCPUs (AMD EPYC, Intel Xeon).", "r²SCAN+rVV10 single point of a partly opened cut, in VASP, 2 runs (40 atoms): 1,532 to 1,623 s each on 32 vCPUs (AMD EPYC).", "r²SCAN relaxation of the crystal with its guest, in VASP (40 atoms): 2,338 s on 32 vCPUs (AMD EPYC)."]}